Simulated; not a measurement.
{"material": "Pm-3m BaZrO₃(100) on P4/nmm BaHfN₂(001)", "family": "junctions of semiconductors and insulators", "design": {"substrate": "BaHfN2", "film": "BaZrO3", "fit": 1}, "method": "One abrupt interface between two stoichiometric slabs in vacuum, at 0 K, with the film strained to the substrate. Indices are on the axes of each space group's standard setting. Each crystal was relaxed beforehand in r²SCAN+rVV10 in VASP. The learned potential PET-MAD ranked its faces and endings, and with D3 chose the arrangement, and but for magnetic metals and some other magnets set the film's thinning and inner displacements and each slab's far face, which DFT holds as they are. r²SCAN+rVV10 in our DFT code (PAW, 480 eV, dipole correction) relaxed up to 6 Å on each side of the interface, and the same atoms of each slab alone, for up to three pairs of endings. The values are those of the pair with the highest work of separation less the cost of its two cuts, which is the potential's less what the bare slabs gain in DFT. Band edges are those of the unstrained bulk crystals in HSE06, plus any spin–orbit shift from r²SCAN in VASP, lined up by the atoms' potentials in each slab's middle, and followed to the interface along any field there.", "check_against_measurements": {"summary": "The valence offsets were compared with published measurements on 103 pairs, whatever face was measured, and the conduction offsets on 40, many of them derived from measured gaps. They were 0.91 and 0.93 eV off (root mean square). Half of the valence offsets were within 0.38 eV, but 19 missed by over 1 eV, and the worst by 3.9 eV. Sorted afterwards, those with a face that is said to be made neutral by a partly filled plane, or with a warning of a field, did no better than predicting no change, and those with a gap of over 6 eV were about 1.2 eV off. The work and the dipole are unchecked. About a fifth of the library was added after this comparison: most of its magnets, ordered alloys and semimetals, every crystal of over 24 atoms, and those with Pr, Nd or a noble gas.", "properties": {"valence offset": {"bar": "missed, with a mean error in a change of 0.92 eV, against a bar of 0.35 and 1.76 for predicting no change", "least_change_taken_as_resolved": "0.95 eV"}, "conduction offset": {"bar": "missed, with a mean error in a change of 0.70 eV, against a bar of 0.35 and 1.42 for predicting no change", "least_change_taken_as_resolved": "0.95 eV"}}}, "warnings": ["Nothing tests how far the two crystals would react in time, or whether this interface could be grown. Other faces, endings or oxygen contents can give very different values."], "substrate": {"formula": "BaHfN2", "space_group": "P4/nmm", "lattice_lengths_A": [4.123, 4.123, 8.356], "face": "(001)", "cells_in_the_ending": 1, "outer_planes_before_relaxing": "BaN, Hf at 2.2 Å, N₂ at 2.9 Å", "on_the_relaxed_bare_face": "each element's outermost atom lies at a depth of 0.0 Å for Ba, 0.3 Å for N and 2.2 Å for Hf", "hse06_gap_eV": 2.14, "r2scan_rvv10_gap_without_spin_orbit_coupling_eV": 1.6, "spin_orbit_coupling_included": true, "bare_ionisation_energy_eV": 2.51, "bare_electron_affinity_eV": 0.37}, "film": {"formula": "BaZrO3", "space_group": "Pm-3m", "lattice_lengths_A": [4.195, 4.195, 4.195], "face": "(100)", "cells_in_the_ending": 1, "outer_planes_before_relaxing": "ZrO₂, BaO at 2.1 Å", "on_the_relaxed_bare_face": "each element's outermost atom lies at a depth of 0.0 Å for O, 0.0 Å for Zr and 2.0 Å for Ba", "note": "The lattice lengths are the unstrained crystal's, and the bare levels the strained film's.", "hse06_gap_eV": 4.68, "r2scan_rvv10_gap_without_spin_orbit_coupling_eV": 3.74, "spin_orbit_coupling_included": true, "bare_ionisation_energy_eV": 6.34, "bare_electron_affinity_eV": 1.67}, "fit": "1 cell of BaZrO₃(100) on 1 of BaHfN₂(001), with [001] along [100], in 17.0 Å² and 49 atoms; the film is strained by −1.7% and −1.7% in the plane and +1.1% along its normal", "values": {"valence_offset_eV": -1.55, "conduction_offset_eV": 0.98, "work_of_separation_J_per_m2": 2.89, "shortest_distance_across_A": 2.22, "interface_dipole_eV": 2.28, "alignment": "straddling (type I), with the lower conduction edge in BaHfN₂ and the higher valence edge in BaHfN₂"}, "standard_errors": {}, "definitions": {"valence_offset_eV": "The film's valence edge less the substrate's.", "conduction_offset_eV": "The film's conduction edge less the substrate's.", "work_of_separation_J_per_m2": "The energy to part the interface into two relaxed slabs, with the film still strained.", "shortest_distance_across_A": "The shortest distance between an atom of the substrate and one of the film.", "interface_dipole_eV": "How far joining raises the film's levels against the substrate's, from where a common vacuum level puts them."}, "search": ["the learned potential PET-MAD, with D3's dispersion, relaxed 32 placings of 2 pairs of endings, and has a work of separation of 2.88 J/m² for this one", "BaHfN₂ ends, before relaxing and in one cell of its face, in BaN, Hf at 2.2 Å, N₂ at 2.9 Å", "BaZrO₃ ends, before relaxing and in one cell of its face, in ZrO₂, BaO at 2.1 Å"], "other_endings": ["in the same DFT with BaZrO₃ ending in BaO, ZrO₂ at 2.1 Å, which ranks 1.46 J/m² behind: valence offset −2.13 eV, conduction offset +0.40 eV, dipole +0.07 eV and work of separation 1.43 J/m², with a bare ionisation energy of 4.72 eV for BaZrO₃ and O–Ba nearest across (its joined cell's furthest atom, of Ba, moved 0.11 Å)"], "bonding": "shortest distance across 2.22 Å (Zr–N, the film's atom first); contacts within 1.17 times their covalent radii and 0.7 Å of both atoms' shortest: Zr–N 5.9 per nm² at 2.22 Å, O–Ba 23.5 per nm² at 2.85 Å", "structure": {"cell_A": [[4.123, 0.0, 0.0], [0.0, 4.123, 0.0], [0.0, 0.0, 57.6]], "symbols": "Ba N Hf N N Hf N Ba Ba N Hf N N Hf N Ba Ba N Hf N N Hf N Ba Ba O Zr O O Ba O Zr O O Ba O Zr O O Ba O Zr O O Ba O Zr O O", "substrate_atoms": 24, "positions_from_the_learned_potential_A": [[0.0, 2.06, 6.96], [2.05, 4.12, 7.31], [2.06, 4.12, 9.27], [0.0, 4.12, 9.99], [2.06, 2.06, 9.99], [0.0, 2.06, 10.7], [0.0, 2.06, 12.68], [2.06, 0.0, 12.9], [0.0, 2.06, 15.43], [2.06, 0.0, 15.65], [2.06, 0.0, 17.63], [0.0, 0.0, 18.34], [2.06, 2.06, 18.34], [0.0, 2.06, 19.06], [0.0, 2.06, 21.04], [2.06, 0.0, 21.25], [0.0, 2.06, 23.79], [2.06, 0.0, 24.0], [2.07, 0.0, 25.98], [0.0, 0.0, 26.69], [2.07, 2.06, 26.69], [0.01, 2.07, 27.4], [0.01, 2.06, 29.37], [2.07, 0.0, 29.66], [2.08, 0.01, 50.52], [0.01, 2.06, 50.64], [0.01, 2.07, 48.58], [0.01, 0.0, 48.56], [2.07, 2.06, 48.56], [2.07, 0.0, 46.4], [0.01, 2.07, 46.42], [0.01, 2.07, 44.31], [0.01, 0.01, 44.31], [2.08, 2.07, 44.31], [2.08, 0.01, 42.19], [0.01, 2.07, 42.19], [0.01, 2.07, 40.07], [0.01, 0.01, 40.07], [2.08, 2.07, 40.07], [2.08, 0.01, 37.95], [0.01, 2.07, 37.95], [0.01, 2.07, 35.84], [0.01, 0.01, 35.83], [2.08, 2.06, 35.83], [2.08, 0.01, 33.76], [0.01, 2.06, 33.72], [0.01, 2.07, 31.59], [0.01, 0.0, 31.63], [2.07, 2.06, 31.63]], "relaxed_positions_A": [[0.0, 2.06, 6.96], [2.05, 4.12, 7.31], [2.06, 4.12, 9.27], [0.0, 4.12, 9.99], [2.06, 2.06, 9.99], [0.0, 2.06, 10.7], [0.0, 2.06, 12.68], [2.06, 0.0, 12.9], [0.0, 2.06, 15.43], [2.06, 0.0, 15.65], [2.06, 0.0, 17.63], [0.0, 0.0, 18.34], [2.06, 2.06, 18.34], [0.0, 2.06, 19.06], [0.0, 2.06, 21.04], [2.06, 0.0, 21.25], [0.0, 2.06, 23.79], [2.06, 0.0, 24.0], [2.06, 0.0, 25.98], [0.0, 0.0, 26.68], [2.06, 2.06, 26.68], [0.0, 2.06, 27.4], [0.01, 2.06, 29.37], [2.07, 0.0, 29.67], [2.08, 0.0, 50.54], [0.0, 2.06, 50.66], [0.01, 2.06, 48.6], [0.0, 0.0, 48.58], [2.07, 2.06, 48.58], [2.07, 0.0, 46.42], [0.01, 2.06, 46.44], [0.01, 2.06, 44.33], [0.01, 0.0, 44.33], [2.07, 2.06, 44.33], [2.07, 0.0, 42.21], [0.01, 2.06, 42.21], [0.01, 2.06, 40.09], [0.01, 0.0, 40.09], [2.07, 2.06, 40.09], [2.07, 0.0, 37.97], [0.01, 2.06, 37.97], [0.01, 2.06, 35.85], [0.01, 0.0, 35.86], [2.07, 2.06, 35.85], [2.07, 0.0, 33.76], [0.01, 2.06, 33.74], [0.01, 2.06, 31.59], [0.01, 0.0, 31.64], [2.07, 2.06, 31.64]], "largest_force_eV_per_A": 0.049}, "notes_on_the_results": {"warnings": ["In the slab of BaZrO₃, the elements' potentials have shifted from the bulk's by amounts that differ by 0.29 eV, and their mean places its edges."]}, "run_times": ["structure search with the learned potential PET-MAD and D3 (49 atoms): 116 s on 16 vCPUs (AMD EPYC).", "r²SCAN+rVV10 potentials and edges of a bulk crystal in our DFT code, 2 runs (5 to 8 atoms): 5 to 6 s each on 16 vCPUs (AMD EPYC).", "HSE06 band edges of a bulk crystal in our DFT code, 2 runs (5 to 8 atoms): 5 to 8 s each on 16 vCPUs (AMD EPYC, Intel Xeon).", "r²SCAN+rVV10 relaxation of a slab in our DFT code, 5 runs (24 to 49 atoms): 19 to 192 s each on 16 vCPUs (AMD EPYC, Intel Xeon).", "r²SCAN+rVV10 single point of a slab in our DFT code, 5 runs (24 to 49 atoms): 15 to 88 s each on 16 vCPUs (AMD EPYC, Intel Xeon)."]}